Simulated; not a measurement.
{"formula": "Sn2Se3", "space_group": "Pnma", "property": "effective masses", "method": {"name": "r²SCAN+rVV10 without spin–orbit coupling or phonons, as the bare bands' conductivity masses, averaged over each edge's carriers at 300 K", "program": "The DFT code and BoltzTraP2 26.3.1"}, "notes": ["A carrier's mass is the harmonic mean over directions.", "The distance to the next band is the least at one k-point, among the states within 0.1 eV of the edge.", "Coordinates of k are in the reciprocal axes of the conventional cell."], "caution": "Some of these results are doubtful; see the notes after them.", "values": {"electron_mass_mₑ": 0.56, "electron_masses_by_direction_mₑ": {"along c": 0.31, "along a": 0.86, "along b": 1.0}, "electron_density_of_states_mass_mₑ": 1.1, "effective_density_of_conduction_states_at_300_K_per_cm3": 3.1e+19, "conduction_bottom_at": "zone-boundary point k = (0, 0.5, 0.5)", "distance_to_the_next_conduction_band_eV": 0.0, "hole_mass_mₑ": 0.7, "hole_masses_by_direction_mₑ": {"along a": 0.43, "along b": 0.83, "along c": 1.3}, "hole_density_of_states_mass_mₑ": 1.1, "effective_density_of_valence_states_at_300_K_per_cm3": 3e+19, "valence_top_at": "near k = (0.11, 0, 0.03)", "distance_to_the_next_valence_band_eV": 0.0}, "structure": {"cell": {"a": 9.372, "b": 3.929, "c": 14.643}, "sites": [["Sn", "4c", 0.0229, 0.25, 0.1655], ["Sn", "4c", 0.1624, 0.25, 0.5522], ["Se", "4c", 0.0212, 0.25, 0.3904], ["Se", "4c", 0.1608, 0.25, 0.9925], ["Se", "4c", 0.2848, 0.25, 0.7154]], "relaxed_in": "r²SCAN+rVV10", "starting_structure": "a guess, made by putting other elements into another crystal's structure, and relaxing or resizing it with learned potentials"}, "ground_state": {"method": "r²SCAN+rVV10", "program": "dft", "energy_above_hull_meV_per_atom": 6, "magnetic_order": "none"}, "notes_on_the_results": {"notes": ["Two bands meet at the conduction bottom.", "The gap of these bands, 0.35 eV, is well under HSE06's with spin–orbit coupling, 0.64, so their edges may be other states than the real ones, or have other shapes.", "The remaining notes are on the crystal's structure and ground state.", "In r²SCAN+rVV10, a gap as narrow as this crystal's is often half the real one, or less."], "on_the_method": {"known_error": "These bands' gap is far from HSE06's, which our tests don't cover, and a light band's mass can then be off by a factor of two or more."}}, "run_times": {"this_property": ["r²SCAN+rVV10 single point with band energies, 6 runs (20 atoms, 48 k-points): from 20 s (bands at 28 k-points) to 77 s (bands at 320 k-points) on 16 vCPUs (AMD EPYC), summing to 5.5 min.", "r²SCAN+rVV10 single point with band energies (20 atoms, 48 k-points, bands at 1 k-point): 32 s on 4 vCPUs (AMD EPYC).", "BoltzTraP2, band interpolation and Boltzmann transport (20 atoms, 5 bands, 642 irreducible k-points): 12 s on 4 vCPUs (AMD EPYC).", "Together these used 92 vCPU-minutes."]}}